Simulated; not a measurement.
{"reaction": "SiH2I2 + GeH2 → GeH2ISiH2I", "what": "Insertion in the gas: GeH2 inserts into the Si–I bond.", "about": "One reaction of two uncharged molecules in the gas. The first is a precursor for atomic layer or chemical vapour deposition, a fragment of one or the product of its earlier exchanges, and the other a co-reactant, etchant, by-product or radical that it may meet. Such reactions run where doses overlap, and are only analogues of those on a surface. The reaction was listed by rule, so the same pair may react faster in another way, and its molecules may never have been made. Each is taken as a monomer, though some, such as BH3 and many of Al's, dimerise. Formulas show which atoms are joined, and no multiple bonds.", "method": {"program": "PySCF 2.15.1, in Gaussian basis sets with density fitting. Elements beyond Kr have scalar-relativistic core potentials, and lighter ones no relativity.", "search": "The learned potential OrbMol-v2 searched each molecule's shapes, conformers and spins. It sought the path from random guesses with the bonds half made, and by drawing the free molecules together, and followed each saddle down on both sides. Isomers of one complex are taken to interconvert freely.", "structures": "The lowest few forms of each molecule and the lowest path's saddles were relaxed in ωB97X-D3(BJ), in def2-TZVP with def2-SVP on C and H. So were that path's intermediates, and the reactants' complex and the deepest one where the potential binds them by over 34 kJ/mol, in one whole spin. That functional also gave the harmonic vibrations (by finite differences), the dipoles, the Mayer bond orders and the Hirshfeld charges, whose free atoms are spherical, spin-restricted Hartree–Fock ones.", "energies": "Single points on those structures in def2-TZVPD, with no counterpoise correction. ωB97M-V is the main method, and each molecule has the spin that is lowest in it. Open shells are unrestricted, and so is a singlet saddle, pair's complex or molecule with a partly filled d shell, where ωB97X-D3(BJ) finds that lower. Those states were tested for stability only in that functional, from which the others start. The d⁰ molecules of Cr, Ru and Os were tested too, unless a doubt says otherwise, but are taken as open shells only where all four functionals prefer that by 8 kJ/mol or more, since exact exchange favours it. Other singlet molecules are restricted and untested. r²SCAN has no exact exchange, and usually puts barriers too low. Spin–orbit coupling is left out, but for the levels of free O, OH and halogen atoms, which are from separate first-order PBE0 runs in our DFT code.", "CCSD(T)": "On restricted Hartree–Fock orbitals with a frozen core, in def2-TZVPP, plus MP2's change on going to def2-QZVPP. It isn't extrapolated to a complete basis. Transition metals' outer s and p shells, and the d shells of Ga to Br and In to I, are correlated in these valence bases with no counterpoise correction, which overbinds their saddles and complexes (by up to 26 kJ/mol, or 39%, in a few tests in MP2).", "thermal_terms": "Ideal gases at 1 bar, of rigid rotors with unscaled harmonic vibrations, each in one conformer. The entropy of modes under about 100 cm⁻¹ is damped by Grimme's formula. All the methods share these terms.", "rates": "Transition-state theory from the free reactants over each saddle, with Eckart's tunnelling. That is in series with their meeting, as hard spheres 5 Å across, and with the products' parting, by detailed balance with such a meeting (or for a single product, with its falling apart at kT/h). They're forward rates, in the limit of high pressure, with any complex in a steady state. An error of 10 kJ/mol changes one eightfold at 300 °C. The shared entropies' error can be tenfold too, and isn't in the spread."}, "known_errors": ["Against measurements on small molecules, ωB97M-V missed three of our five marks. Its reaction enthalpies are off by 7 kJ/mol on average (8%) in 27 cases with no transition metal, which passed, and by 20 (24%) in 14 with one, which missed. Its 16 rates of abstraction are off threefold on average, which passed. Its 12 other rates are off twentyfold, and their changes between like cases by 106%, which missed. The worst are its only two of transition metals: Ti(NMe2)4 with NH3 is ten million times too slow, for no known reason, and Fe(CO)4 with H2, which changes spin, 20,000 times too fast. Its 20 activation energies are off by 7 kJ/mol (42%), which missed. In that order CCSD(T), which lacks that Ti case, is off by 6%, 16%, elevenfold, eightfold and 21%. Four more cases have no calculated rate. Nearly all the rates are of silanes and germanes, and none is of Mo, W, Ru, Rh or Ir, nor of an exchange between centres, a silylation, an addition to an oxo or a transfer of O.", "In 47 random cases with a rate, most of them small, a separate search from other random starts gave one over ten times higher in 1 (2%), by 300,000 times, and over ten times lower in 2.", "DFT refines only the potential's lowest saddle for a stage, unless that fails. "], "molecules": {"SiH2I2": {"spin": "singlet", "reacting_bonds": ["Si–I 2.41 Å, order 1.18"], "charges_e": ["Si +0.24"], "dipole_D": 0.84, "symmetry_number": 2}, "GeH2": {"spin": "singlet", "dipole_D": 0.05, "symmetry_number": 2}, "GeH2ISiH2I": {"spin": "singlet", "reacting_bonds": ["Si–Ge 2.35 Å, order 0.93", "Ge–I 2.50 Å, order 1.02"], "charges_e": ["Si +0.19", "Ge +0.19"], "dipole_D": 0.61, "symmetry_number": 1}}, "the_parted_bond_in_the_product": "Si–I 3.84 Å, order 0.04", "reaction_enthalpy_at_298_K_kJ_mol": {"ωB97M-V": -174.1, "PW6B95-D3(BJ)": -180.8, "PBE0-D3(BJ)": -197.4, "r²SCAN-D4": -199.3, "CCSD(T)": -186.0, "range": "25.2 kJ/mol, 13% of their mean size", "signs": "agree"}, "of_which_zero_point_kJ_mol": 13.5, "reaction_entropy_at_298_K_J_mol_K": -152.7, "ωB97M-V_reaction_free_energy_at_1_bar_kJ_mol": {"100 °C": -116.4, "200 °C": -100.3, "300 °C": -84.2, "400 °C": -68.2}, "paths": [{"whole_spin": "singlet", "tries": 88, "path": "The lowest found. A lower one may exist.", "stages": [{"no_barrier": "On the potential the free reactants can fall together into the product with no barrier. ωB97X-D3(BJ) single points at 19 places on that approach, from +1 to -219 kJ/mol over those molecules in their lowest spins, show none over 4 kJ/mol, though one between two of them wouldn't show, and that functional and basis tend to bind more than ωB97M-V does."}], "lowest_complexes_found": [{"what": "the reactants' complex", "enthalpy_over_the_free_reactants_at_298_K_kJ_mol": {"ωB97M-V": -44.0, "PW6B95-D3(BJ)": -54.0, "PBE0-D3(BJ)": -58.2, "r²SCAN-D4": -57.6, "range": "14.2 kJ/mol, 27% of their mean size", "signs": "agree"}, "entropy_at_298_K_J_mol_K": -139.6, "parting": ["Si–I 2.44 Å, order 1.03"], "forming": ["Si–Ge 3.57 Å, order 0.08", "Ge–I 2.82 Å, order 0.47"], "charge_on_the_first_reactants_atoms_e": 0.18}]}], "rates": {"no_saddle": "The methods enter only by the reaction's free energy, so their agreement says nothing of the rate's error.", "°C": [100, 200, 300, 400], "log10_rate_constant_cm3_per_molecule_and_s": {"hard spheres": [-9.5, -9.5, -9.4, -9.4]}, "ωB97M-V_log10_chance_per_collision": [0.0, 0.0, 0.0, 0.0], "ωB97M-V_limited_at_300_°C_by": "the reactants' meeting, so this is only a ceiling, and the need to line up can make the real rate far lower"}, "doubts": ["A single product has to lose its energy in collisions, so at a reactor's low pressure the rate can be far lower, or the product may fall apart in another way."], "run_times": ["search over shapes, conformers and spins, with the learned potential OrbMol-v2, 3 runs (3 to 8 atoms): 9 to 25 s each on 4 vCPUs (AMD EPYC, Intel Xeon).", "ωB97X-D3(BJ) relaxations and vibrations, and single points in four functionals, in PySCF, 2 runs (3 to 5 atoms): 19 to 118 s each on 4 vCPUs (AMD EPYC).", "ωB97X-D3(BJ) relaxations and vibrations, and single points in four functionals, in PySCF (8 atoms): 426 s on 8 vCPUs (AMD EPYC).", "search for a reaction's path, with the learned potential OrbMol-v2 (8 atoms): 157 s on 16 vCPUs (AMD EPYC).", "ωB97X-D3(BJ) single points along a path, in PySCF (8 atoms): 194 s on 8 vCPUs (AMD EPYC).", "ωB97X-D3(BJ) relaxation of a complex, its vibrations, and single points in four functionals, in PySCF (8 atoms): 626 s on 8 vCPUs (AMD EPYC).", "CCSD(T) in a triple-zeta basis, and MP2 in that and a quadruple-zeta one, in PySCF (5 atoms): 122 s on 8 vCPUs (AMD EPYC).", "CCSD(T) in a triple-zeta basis, and MP2 in that and a quadruple-zeta one, in PySCF (3 atoms): 7 s on 4 vCPUs (AMD EPYC).", "CCSD(T) in a triple-zeta basis, and MP2 in that and a quadruple-zeta one, in PySCF (8 atoms): 490 s on 16 vCPUs (AMD EPYC)."]}